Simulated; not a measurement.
{"property": "how strain changes a point defect's energies", "host": "β-Ga2O3", "formula": "Ga2O3", "defect": "Mg on a site of Ga paired with Zn on a site of Ga", "symbol": "Mg_Ga–Zn_Ga", "method": "Plane-wave PAW DFT, in a supercell of 170 sites with one k-point away from Γ, Gaussian smearing of 0.01 eV and no symmetry, at 0 K and without vibrations, dispersion or spin–orbit coupling. Each charge starts from its own lowest site, structure and spin, which a search of many sites, rebonded shapes and random moves had found in r²SCAN and HSE06, without strain and with an older build. HSE06 relaxed the atoms to 0.005 eV/Å without strain, and to 0.01 at each strain of the series. DD-r²SCAN and r²SCAN each moved the atoms again, without strain. Each method has its own lattice and elastic constants, and its cutoff's middle is 510 eV in HSE06, 570 eV in DD-r²SCAN and 570 eV in r²SCAN. DD-r²SCAN is a dielectric-dependent global hybrid on r²SCAN, whose 26.5% of exact exchange is the inverse of r²SCAN's optical permittivity. G₀W₀ gives only the slope of the host's gap, on r²SCAN's orbitals and lattice and among 4×2×2 k-points, and warned that its gap or screening isn't converged. Each relaxed cell was searched for lower electronic states, with an open shell's net spin held. A strained one starts from the unstrained structure and magnetic order, so another form may come lower under strain. Dipoles come from the stress less the perfect supercell's, averaged over the defect's own symmetry. Charged formation energies have Kumagai and Oba's correction, with r²SCAN's static permittivity and its slope in the strain. Their dipoles take the band edge's own slope, in place of the program's estimated offset.", "known_error": "Against measurements, and as a share of their mean size, HSE06 missed the volumes of 12 dopants in Si, Ge, GaAs and diamond by 20% on average, the pressure shifts of 16 levels in Si, Ge, GaAs and InP by 19%, and the traceless dipoles of 6 defects in Si and diamond by 26%, with every clear sign right. Most of those levels' shifts are largely the band's own. No other host was checked, and so no oxide or nitride.", "definitions": "Strain and stress are positive in tension. The conventional cell's a lies along x and its b in the plane of x and y, and tensors are listed as xx, yy, zz, yz, xz and xy. The elastic dipole is minus the formation energy's slope in the strain, with the atoms' chemical potentials fixed. The relaxation volume is that energy's slope in the pressure, where 1 Å³ is 6.24 meV/GPa. It's the crystal's change of volume at a fixed number of sites. An atom's listed neighbours are only its nearest, and may leave out bonds that are over about a tenth longer. A charged defect's values depend on where its electrons go, and have the Fermi level tied to the valence band's top unless they name the conduction band. Where a strain splits either edge, dipoles and slopes take its mean, while the series takes the highest valence state and the lowest conduction one. Under biaxial strain the crystal is a film on the named plane with a free face, and under uniaxial stress a bar along the named direction with free sides, both by linear elasticity. The values hold only for the printed form and its copies under the host's symmetry. Any form on an unlike site or along an unlike bond wasn't strained, though it can lie close in energy and have slopes of the other sign.", "notes": ["At the charge 0: Another spin lay close in the search, so the spin is uncertain.", "At the charge -2: In the search this pair lay above its separated parts at every Fermi level, so it isn't bound, and would last only while they can't move.", "By the search it can also take the charge +1, at which it wasn't strained.", "All the methods share a supercell and k-point that needn't have the host's symmetry. Where an unpaired electron has nearly equal orbitals to choose from, that can pick one or turn the dipole."], "host_crystal": {"space_group": "C2/m", "a_b_c_Å": {"HSE06": [12.279, 3.042, 5.808], "DD-r²SCAN": [12.163, 3.017, 5.77], "r²SCAN": [12.256, 3.04, 5.809]}, "β_in_HSE06_degrees": 103.8, "volume_per_atom_Å3": {"HSE06": 10.53, "DD-r²SCAN": 10.28, "r²SCAN": 10.51}, "bulk_modulus_GPa": {"HSE06": 181, "DD-r²SCAN": 197, "r²SCAN": 181}, "elastic_constants_in_HSE06_GPa": {"C11": 246, "C12": 127, "C13": 135, "C15": -19, "C22": 357, "C23": 81, "C25": 14, "C33": 358, "C35": 8, "C44": 52, "C46": 18, "C55": 76, "C66": 99}, "band_gap_eV": {"HSE06": 4.19, "DD-r²SCAN": 5.74, "r²SCAN": 3.02}, "gap_under_pressure_meV_per_GPa": {"HSE06": 46.3, "DD-r²SCAN": 44.7, "r²SCAN": 45.0, "G₀W₀": 53.8}, "dipole_to_add_per_unit_charge_for_the_conduction_band_in_HSE06_eV": [8.4, 7.8, 9.0, 0.0, -0.6, 0.0]}, "states": [{"charge": 0, "net_spin_μB": 2, "structure_in_HSE06": {"point_group_within_0.04_Å": "1", "in_words": "One Zn has 4 O at 1.86 to 2.01 Å, and lies 0.19 Å from a site of Ga, which in the perfect crystal has 4 neighbours at a mean 1.84 Å. One Mg has 6 O at 2.01 to 2.14 Å, and lies on a site of Ga, which in the perfect crystal has 6 neighbours at a mean 2.00 Å. The largest moments, in μB, are 0.75 on O and 0.69 on O.", "nearest_atoms_Å": ["Mg -1.59 -0.76 -0.34", "Zn 1.58 0.76 0.34", "O 1.88 0.77 2.17", "O 2.85 0.76 -1.08", "O 0.47 -0.82 -0.09", "O -1.86 -2.34 0.87", "O -1.81 0.84 0.86", "O 0.44 2.34 -0.15", "O -3.49 -0.75 -1.06", "O -1.40 0.84 -1.75", "O -1.37 -2.35 -1.74"]}, "Bader_charges_and_volumes_in_HSE06": "Zn +1.36 e and 10.0 Å³; Mg +1.75 e and 4.5 Å³; the perfect host's Ga +2.01 e and 7.7 Å³; the perfect host's O -1.34 e and 12.4 Å³", "elastic_dipole_eV": {"HSE06": [13.1, 9.5, 3.7, -0.1, 0.9, -0.2], "DD-r²SCAN": [12.9, 9.6, 6.4, -0.1, 0.9, -0.2], "r²SCAN": [10.8, 8.1, 2.7, -0.1, 1.3, -0.3]}, "relaxation_volume_Å3": {"HSE06": 8.4, "DD-r²SCAN": 8.3, "r²SCAN": 7.0}, "slopes_of_the_formation_energy": {"meV_per_%_of_biaxial_strain": {"(0 0 1)": {"HSE06": -204, "DD-r²SCAN": -185, "r²SCAN": -175}}, "meV_per_%_of_strain_under_uniaxial_stress": {"[1 0 0]": {"HSE06": -94, "DD-r²SCAN": -83, "r²SCAN": -80}}}}, {"charge": -1, "net_spin_μB": 1, "structure_in_HSE06": {"point_group_within_0.04_Å": "1", "in_words": "One Zn has 4 O at 1.89 to 2.00 Å, and lies on a site of Ga, which in the perfect crystal has 4 neighbours at a mean 1.84 Å. One Mg has 6 O at 2.01 to 2.14 Å, and lies on a site of Ga, which in the perfect crystal has 6 neighbours at a mean 2.00 Å. The largest moments, in μB, are 0.76 on O.", "nearest_atoms_Å": ["Mg -1.55 -0.80 -0.33", "Zn 1.54 0.80 0.33", "O 1.95 0.72 2.17", "O 0.42 2.31 -0.01", "O 2.88 0.72 -1.07", "O 0.51 -0.86 -0.06", "O -1.84 0.78 0.88", "O -1.82 -2.38 0.88", "O -3.44 -0.80 -1.06", "O -1.32 0.78 -1.74", "O -1.32 -2.40 -1.74"]}, "Bader_charges_and_volumes_in_HSE06": "Zn +1.35 e and 10.0 Å³; Mg +1.75 e and 4.5 Å³", "elastic_dipole_eV": {"HSE06": [9.2, 8.0, 5.4, 0.0, 0.0, -0.4], "DD-r²SCAN": [9.2, 8.1, 6.6, 0.0, -0.1, -0.4], "r²SCAN": [8.3, 7.1, 4.4, 0.0, 0.3, -0.3]}, "relaxation_volume_Å3": {"HSE06": 6.9, "DD-r²SCAN": 6.6, "r²SCAN": 6.1}, "relaxation_volume_with_the_Fermi_level_at_the_conduction_band_Å3": {"HSE06": -0.5, "DD-r²SCAN": -0.5, "r²SCAN": -1.1}, "slopes_of_the_formation_energy": {"meV_per_%_of_biaxial_strain": {"(0 0 1)": {"HSE06": -139, "DD-r²SCAN": -131, "r²SCAN": -127}}, "meV_per_%_of_strain_under_uniaxial_stress": {"[1 0 0]": {"HSE06": -51, "DD-r²SCAN": -47, "r²SCAN": -49}}}}, {"charge": -2, "net_spin_μB": 0, "structure_in_HSE06": {"point_group_within_0.1_Å": "1", "in_words": "One Mg has 6 O at 2.00 to 2.18 Å, and lies on a site of Ga, which in the perfect crystal has 6 neighbours at a mean 2.00 Å. One Zn has 4 O at 1.93 to 1.94 Å, and lies on a site of Ga, which in the perfect crystal has 4 neighbours at a mean 1.84 Å.", "nearest_atoms_Å": ["Zn -0.75 0.75 1.34", "Mg 0.75 -0.75 -1.34", "O -1.81 -0.84 1.06", "O -0.28 0.75 3.21", "O 0.66 0.84 0.02", "O -1.82 2.33 1.05", "O -1.22 -0.77 -1.71", "O 1.13 -2.36 -2.53", "O 1.17 0.82 -2.57", "O 2.71 -0.80 -0.60", "O 0.59 -2.38 0.10"]}, "Bader_charges_and_volumes_in_HSE06": "Mg +1.75 e and 4.5 Å³; Zn +1.34 e and 10.0 Å³", "elastic_dipole_eV": {"HSE06": [7.5, 8.2, 7.6, 0.0, -0.5, 0.3], "DD-r²SCAN": [7.7, 8.3, 8.0, 0.0, -0.7, 0.4], "r²SCAN": [7.6, 7.8, 7.0, 0.0, -0.2, 0.3]}, "relaxation_volume_Å3": {"HSE06": 6.8, "DD-r²SCAN": 6.4, "r²SCAN": 6.6}, "relaxation_volume_with_the_Fermi_level_at_the_conduction_band_Å3": {"HSE06": -8.0, "DD-r²SCAN": -7.9, "r²SCAN": -7.8}, "slopes_of_the_formation_energy": {"meV_per_%_of_biaxial_strain": {"(0 0 1)": {"HSE06": -110, "DD-r²SCAN": -109, "r²SCAN": -110}}, "meV_per_%_of_strain_under_uniaxial_stress": {"[1 0 0]": {"HSE06": -25, "DD-r²SCAN": -25, "r²SCAN": -29}}}}], "levels": [{"transition": "(0/-1)", "above_the_valence_band_eV": {"HSE06": 1.0, "DD-r²SCAN": 1.7, "r²SCAN": 0.34}, "growth_of_its_distance_from_the_valence_band_meV_per_GPa": {"HSE06": -9, "DD-r²SCAN": -10, "r²SCAN": -5}, "growth_of_its_distance_from_the_conduction_band_meV_per_GPa": {"HSE06": 56, "DD-r²SCAN": 55, "r²SCAN": 50}}, {"transition": "(-1/-2)", "notes": ["These charges' lowest forms are different centres, on unlike sites, along unlike axes or with their parts exchanged. So this level and its shifts hold only if the defect can move from one to the other."], "above_the_valence_band_eV": {"HSE06": 1.6, "DD-r²SCAN": 2.38, "r²SCAN": 0.9}, "growth_of_its_distance_from_the_valence_band_meV_per_GPa": {"HSE06": 0, "DD-r²SCAN": -1, "r²SCAN": 3}, "growth_of_its_distance_from_the_conduction_band_meV_per_GPa": {"HSE06": 47, "DD-r²SCAN": 46, "r²SCAN": 42}}], "agreement_of_the_methods": "Each of the defect's volumes and slopes has 3 methods. Of the 14 that aren't close to zero, they agree on every sign, and their range is a median 11% of the largest size. They agree on the order of the charges' volumes.", "series_in_HSE06": {"hydrostatic_pressure": {"volume_change_%": [-1.5, 0.0, 1.5], "pressure_GPa": [2.8, 0.0, -2.63], "band_gap_eV": [4.316, 4.19, 4.065], "charge_0": {"change_in_formation_energy_meV": [141, 0, -144], "mean_distance_from_Zn_to_its_4_nearest_O_Å": [1.927, 1.936, 1.946], "mean_distance_from_Mg_to_its_6_nearest_O_Å": [2.053, 2.066, 2.079]}, "charge_-1": {"change_in_formation_energy_meV": [116, 0, -119], "mean_distance_from_Zn_to_its_4_nearest_O_Å": [1.924, 1.933, 1.943], "mean_distance_from_Mg_to_its_6_nearest_O_Å": [2.053, 2.065, 2.078]}, "charge_-2": {"change_in_formation_energy_meV": [115, 0, -119], "mean_distance_from_Mg_to_its_6_nearest_O_Å": [2.06, 2.073, 2.086], "mean_distance_from_Zn_to_its_4_nearest_O_Å": [1.923, 1.932, 1.942]}, "(0/-1)_above_the_valence_band_eV": [0.975, 1.001, 1.026], "(-1/-2)_between_different_centres_above_the_valence_band_eV": [1.599, 1.6, 1.6]}, "biaxial_strain_on_(0 0 1)": {"strain_%": [-2.0, -1.0, 0.0, 1.0, 2.0], "stress_GPa": [-7.17, -3.62, 0.0, 3.62, 7.17], "volume_change_per_unit_strain": 1.39, "band_gap_eV": [4.386, 4.293, 4.19, 4.038, 3.861], "rise_of_the_valence_top_beyond_its_mean_slope_meV": [-2, -1, 0, 41, 98], "charge_0": {"change_in_formation_energy_meV": [343, 190, 0, -217, -456], "mean_distance_from_Zn_to_its_4_nearest_O_Å": [1.927, 1.93, 1.936, 1.943, 1.951], "mean_distance_from_Mg_to_its_6_nearest_O_Å": [2.04, 2.052, 2.066, 2.08, 2.096]}, "charge_-1": {"change_in_formation_energy_meV": [229, 128, 0, -190, -416], "mean_distance_from_Zn_to_its_4_nearest_O_Å": [1.92, 1.926, 1.933, 1.941, 1.95], "mean_distance_from_Mg_to_its_6_nearest_O_Å": [2.039, 2.052, 2.065, 2.08, 2.095]}, "charge_-2": {"change_in_formation_energy_meV": [193, 106, 0, -201, -445], "mean_distance_from_Mg_to_its_6_nearest_O_Å": [2.047, 2.06, 2.073, 2.087, 2.102], "mean_distance_from_Zn_to_its_4_nearest_O_Å": [1.917, 1.924, 1.932, 1.941, 1.951]}, "(0/-1)_above_the_valence_band_eV": [0.887, 0.938, 1.001, 1.028, 1.041], "(-1/-2)_between_different_centres_above_the_valence_band_eV": [1.564, 1.578, 1.6, 1.589, 1.571]}, "uniaxial_stress_along_[1 0 0]": {"strain_%": [-1.0, 0.0, 1.0], "stress_GPa": [-1.6, 0.0, 1.59], "volume_change_per_unit_strain": 0.39, "band_gap_eV": [4.221, 4.19, 4.157], "charge_0": {"change_in_formation_energy_meV": [92, 0, -97], "mean_distance_from_Zn_to_its_4_nearest_O_Å": [1.936, 1.936, 1.937], "mean_distance_from_Mg_to_its_6_nearest_O_Å": [2.064, 2.066, 2.068]}, "charge_-1": {"change_in_formation_energy_meV": [49, 0, -55], "mean_distance_from_Zn_to_its_4_nearest_O_Å": [1.932, 1.933, 1.935], "mean_distance_from_Mg_to_its_6_nearest_O_Å": [2.063, 2.065, 2.068]}, "charge_-2": {"change_in_formation_energy_meV": [26, 0, -31], "mean_distance_from_Mg_to_its_6_nearest_O_Å": [2.071, 2.073, 2.076], "mean_distance_from_Zn_to_its_4_nearest_O_Å": [1.931, 1.932, 1.934]}, "(0/-1)_above_the_valence_band_eV": [0.958, 1.001, 1.042], "(-1/-2)_between_different_centres_above_the_valence_band_eV": [1.576, 1.6, 1.624]}}, "run_times": ["HSE06 relaxation and search for lower states of the perfect supercell, in the DFT code (170 atoms): 29 s on one H200.", "HSE06 relaxation and search for lower states, in the DFT code, 3 runs (170 atoms): 33 to 38 s each on one H100.", "HSE06 relaxations and searches for lower states under strain of the perfect supercell, in the DFT code, 2 runs (170 atoms): 53 to 57 s each on one H200.", "HSE06 relaxations and searches for lower states under strain of the perfect supercell, in the DFT code (170 atoms): 91 s on one H100.", "HSE06 relaxations and searches for lower states under strain, in the DFT code, 3 runs (170 atoms): 207 to 237 s each on one H100.", "DD-r²SCAN relaxation and search for lower states of the perfect supercell, in the DFT code (170 atoms): 42 s on one H200.", "DD-r²SCAN relaxation and search for lower states, in the DFT code, 3 runs (170 atoms): 47 to 60 s each on one H100.", "r²SCAN relaxation and search for lower states of the perfect supercell, in the DFT code (170 atoms): 139 s on 8 vCPUs (AMD EPYC).", "r²SCAN relaxation and search for lower states, in the DFT code, 3 runs (170 atoms): 299 to 619 s each on 8 vCPUs (AMD EPYC 9755)."]}